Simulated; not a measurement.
{"series": "Adsorption of compounds of Al on hydroxylated β-Ga₂O₃(010), with 5.8 terminal OH and 5.8 bridging OH per nm², beyond DFT", "what_changes": "the ligands", "about": "These values are gathered from the members' own records, and the series may have further members that aren't given here. A pair of members is compared in the methods that have both. The methods disagree on it if two put it in opposite orders, each by more than any stated margin, and it's otherwise too close to tell if one is within that margin. Signs are counted likewise. A percentage is null where the mean size is within the margin. Agreement between methods doesn't show that they're right.", "quantities": [{"quantity": "adsorption energy, in eV", "methods_and_checks": ["Plane-wave PAW DFT, with one adsorbate in a periodic slab's cell. A learned potential proposed the poses, r²SCAN+rVV10 relaxed the best, and the other functionals took its lowest structure, which they relaxed again on metals and left as it was elsewhere, so another form may be lower in them. Each value is for the lowest structure found in which the adsorbate stays whole, counted from the clean slab and the free adsorbate, and is negative for binding. A member that reacted in every start, or in effect in its lowest structure, is missing. Reactions weren't searched for and no barrier was calculated, so a member with no remark on a lower product may be only metastable too. Members can also differ in their cell, as each one's coverage shows, and unlike surfaces in their slab's thickness and in how fully they're ended. The methods beyond DFT are single points on r²SCAN+rVV10's structures. The RPA takes the whole slab and PBEsol's orbitals, and rSE adds renormalised single excitations. A CCSD(T)-corrected value is RPA+rSE's on the slab, or failing that r²SCAN+rVV10's, plus CCSD(T)'s difference from it on a capped cluster."], "members": [{"member": "AlCl3", "note": "0.7 per nm²; Al bonded to the surface's O at 1.88 Å, hydrogen-bonded; counted from a metastable form of the clean slab; counted from the monomer, though its vapour can be largely dimers; the search also met a lower product of a reaction, at -3.16 eV in r²SCAN+rVV10; in r²SCAN+rVV10 its class is unchecked against measurements; in RPA+rSE its class is unchecked against measurements", "RPA+rSE": -2.57, "RPA": -2.14, "r²SCAN+rVV10": -2.66, "rev-vdW-DF2": -2.28, "RPBE-D3": -1.93, "HSE06-D3": -2.63, "ωB97M-V": -2.6}, {"member": "AlMe2Cl", "note": "0.7 per nm²; Al bonded to the surface's O at 1.84 Å, hydrogen-bonded; counted from a metastable form of the clean slab; counted from the monomer, though its vapour can be largely dimers; in r²SCAN+rVV10 its class is unchecked against measurements; in RPA+rSE its class is unchecked against measurements", "RPA+rSE": -1.95, "RPA": -1.78, "r²SCAN+rVV10": -2.04, "rev-vdW-DF2": -1.76, "RPBE-D3": -1.7, "HSE06-D3": -2.04, "ωB97M-V": -2.02}, {"member": "AlMe3", "note": "0.7 per nm²; Al bonded to the surface's O at 1.91 Å; counted from a metastable form of the clean slab; counted from the monomer, though its vapour can be largely dimers; the search also met a lower product of a reaction, at -2.62 eV in r²SCAN+rVV10; in r²SCAN+rVV10 its class is unchecked against measurements; in RPA+rSE its class is unchecked against measurements", "RPA+rSE": -1.48, "RPA": -1.26, "r²SCAN+rVV10": -1.57, "rev-vdW-DF2": -1.31, "RPBE-D3": -1.29, "HSE06-D3": -1.54, "ωB97M-V": -1.53}], "agreement": {"margin": 0.05, "all methods": {"on_each_member's_sign": {"agree": 3, "disagree": 0}, "on_each_pair's_order": {"agree": 3, "disagree": 0}}, "RPA against RPA+rSE": {"on_each_member's_sign": {"agree": 3, "disagree": 0}, "on_each_pair's_order": {"agree": 3, "disagree": 0}, "mean_difference": 0.273, "mean_absolute_difference_as_percent_of_the_mean_size": 13.7, "mean_absolute_difference_in_changes_between_members_as_percent_of_their_mean_size": 23.9}, "r²SCAN+rVV10 against RPA+rSE": {"on_each_member's_sign": {"agree": 3, "disagree": 0}, "on_each_pair's_order": {"agree": 3, "disagree": 0}, "mean_difference": -0.09, "mean_absolute_difference_as_percent_of_the_mean_size": 4.5, "mean_absolute_difference_in_changes_between_members_as_percent_of_their_mean_size": 0.0}, "rev-vdW-DF2 against RPA+rSE": {"on_each_member's_sign": {"agree": 3, "disagree": 0}, "on_each_pair's_order": {"agree": 3, "disagree": 0}, "mean_difference": 0.217, "mean_absolute_difference_as_percent_of_the_mean_size": 10.8, "mean_absolute_difference_in_changes_between_members_as_percent_of_their_mean_size": 11.0}, "RPBE-D3 against RPA+rSE": {"on_each_member's_sign": {"agree": 3, "disagree": 0}, "on_each_pair's_order": {"agree": 3, "disagree": 0}, "mean_difference": 0.36, "mean_absolute_difference_as_percent_of_the_mean_size": 18.0, "mean_absolute_difference_in_changes_between_members_as_percent_of_their_mean_size": 41.3}, "HSE06-D3 against RPA+rSE": {"on_each_member's_sign": {"agree": 3, "disagree": 0}, "on_each_pair's_order": {"agree": 3, "disagree": 0}, "mean_difference": -0.07, "mean_absolute_difference_as_percent_of_the_mean_size": 3.5, "mean_absolute_difference_in_changes_between_members_as_percent_of_their_mean_size": 2.8}, "ωB97M-V against RPA+rSE": {"on_each_member's_sign": {"agree": 3, "disagree": 0}, "on_each_pair's_order": {"agree": 3, "disagree": 0}, "mean_difference": -0.05, "mean_absolute_difference_as_percent_of_the_mean_size": 2.5, "mean_absolute_difference_in_changes_between_members_as_percent_of_their_mean_size": 3.7}}}]}